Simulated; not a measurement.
{"formula": "Mg2Bi", "space_group": "I4/mmm", "property": "orbital make-up of the electronic states", "method": {"name": "r²SCAN, with Löwdin's projections of the states", "program": "our DFT code", "known_error": "In our tests on 61 crystals, our DFT code and VASP agreed within 0.05 eV on a centre and 1 point on a share nine times in ten, but another choice of orbitals often changes a share by 10 to 60% of itself, and typically moves a centre by 0.1 eV, or by 0.3 for an early metal's d and 0.7 for a metal's p."}, "notes": ["Our DFT code projects the states on free atoms' orbitals, made orthogonal by Löwdin's method, and our own script averages over energy, so counts and shares are approximate.", "A shell's centre is the mean energy of the middle 80% of its filled states, over all its element's atoms, and its marks are the means around their 10% and 90% points. Its count includes its share of the bonds, so a formally empty shell has one too.", "Energies are from the Fermi level, and states are counted down to −17 eV. A shell may have gaps between its marks, so its centre is a mean and needn't be a level. Weight in a distant band can pull a mark far out, and the centre too.", "Densities of states are of both spins, and are converged to about 5%, except beside narrow peaks and in dips. Those at the Fermi level are averaged over about 0.1 eV, so beside a steep edge they take in its tail.", "These states are calculated without spin–orbit coupling, which would split Bi 6p."], "caution": "Some of these results are doubtful; see the notes after them.", "structure": {"cell": {"a": 4.49, "c": 14.91}, "sites": [["Mg", "4c", 0, 0.5, 0], ["Mg", "4e", 0, 0, 0.1556], ["Bi", "4e", 0, 0, 0.3558]], "relaxed_in": "r²SCAN", "starting_structure": "a guess, made by putting other elements into another crystal's structure, and relaxing or resizing it with learned potentials"}, "values": {"filled_shells": {"Bi 6s": {"electrons_per_atom": 1.9, "centre_eV": -11.36, "lower_mark_eV": -11.9, "upper_mark_eV": -8.0}, "Bi 6p": {"electrons_per_atom": 4.7, "centre_eV": -2.89, "lower_mark_eV": -5.0, "upper_mark_eV": -0.9}}, "states_at_the_fermi_level_per_eV_per_atom": 0.21, "mean_states_per_eV_per_atom_in_ranges_from_the_fermi_level": {"−1.5 to 0 eV": 0.32, "−0.3 to 0 eV": 0.27, "0 to 0.3 eV": 0.21, "0 to 1.5 eV": 0.33}, "shares_at_the_fermi_level_percent": {"Bi 6p": 40, "Bi 6s": 2, "the rest": 58}, "states_at_the_fermi_level_per_eV_per_atom_of_its_element": {"Bi 6s": 0.014, "Bi 6p": 0.25}}, "ground_state": {"method": "r²SCAN", "program": "our DFT code", "energy_above_hull_meV_per_atom": 53, "magnetic_order": "none"}, "notes_on_the_results": {"notes": ["Within 1.5 eV of the Fermi level the density of states, per eV and atom and averaged over about 0.1 eV, is highest (0.51) at +1.20 eV. Within 1.5 eV of the Fermi level it is lowest (0.18) at +0.40 eV.", "The rest of the states lies in shells that aren't named, such as most elements' outer s, or in no orbital, as between the atoms. At the Fermi level it is so large that the named shells are a poor description. Most metals' empty p shells aren't projected on, so their neighbours' counts and shares take in part of that weight."]}, "run_times": {"this_property": ["Our DFT code, r²SCAN single point with density of states (6 atoms, 8×8×8 k-mesh, 15×15×15 k-mesh for the density of states): 12 s on 16 vCPUs (AMD EPYC)."]}}